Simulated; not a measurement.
{"material": "C2/m MgV₂O₆(001) on I4₁/amd ScVO₄(101)", "family": "junctions of semiconductors and insulators", "design": {"substrate": "ScVO4", "film": "MgV2O6", "fit": 1}, "method": "One abrupt interface between two stoichiometric slabs in vacuum, at 0 K, with the film strained to the substrate. Indices are on the axes of each space group's standard setting. Each crystal was relaxed beforehand in r²SCAN+rVV10 in VASP. The learned potential PET-MAD ranked its faces and endings, and with D3 chose the arrangement, and but for magnetic metals and some other magnets set the film's thinning and inner displacements and each slab's far face, which DFT holds as they are. r²SCAN+rVV10 in our DFT code (PAW, 480 eV, dipole correction) relaxed up to 6 Å on each side of the interface, and the same atoms of each slab alone, for up to three pairs of endings. The values are those of the pair with the highest work of separation less the cost of its two cuts, which is the potential's less what the bare slabs gain in DFT. Band edges are those of the unstrained bulk crystals in HSE06, plus any spin–orbit shift from r²SCAN in VASP, lined up by the atoms' potentials in each slab's middle, and followed to the interface along any field there.", "check_against_measurements": {"summary": "The valence offsets were compared with published measurements on 103 pairs, whatever face was measured, and the conduction offsets on 40, many of them derived from measured gaps. They were 0.91 and 0.93 eV off (root mean square). Half of the valence offsets were within 0.38 eV, but 19 missed by over 1 eV, and the worst by 3.9 eV. Sorted afterwards, those with a face that is said to be made neutral by a partly filled plane, or with a warning of a field, did no better than predicting no change, and those with a gap of over 6 eV were about 1.2 eV off. The work and the dipole are unchecked. About a fifth of the library was added after this comparison: most of its magnets, ordered alloys and semimetals, every crystal of over 24 atoms, and those with Pr, Nd or a noble gas.", "properties": {"valence offset": {"bar": "missed, with a mean error in a change of 0.92 eV, against a bar of 0.35 and 1.76 for predicting no change", "least_change_taken_as_resolved": "0.95 eV"}, "conduction offset": {"bar": "missed, with a mean error in a change of 0.70 eV, against a bar of 0.35 and 1.42 for predicting no change", "least_change_taken_as_resolved": "0.95 eV"}}}, "known_limit": "Our DFT code often warns that a k-mesh, which is shifted off Γ, lacks the crystal's symmetry. For 107 bulk crystals with that warning, the HSE06 gaps were within 0.1 eV of VASP's. Its effect on the slabs is untested.", "warnings": ["Nothing tests how far the two crystals would react in time, or whether this interface could be grown. Other faces, endings or oxygen contents can give very different values."], "substrate": {"formula": "ScVO4", "space_group": "I4_1/amd", "lattice_lengths_A": [6.775, 6.775, 6.118], "face": "(101)", "cells_in_the_ending": 1, "outer_planes_before_relaxing": "Sc, O₃ at 0.4 Å, VO at 1.1 Å, VO at 2.3 Å", "on_the_relaxed_bare_face": "each element's outermost atom lies at a depth of 0.0 Å for O, 0.2 Å for Sc and 0.8 Å for V", "hse06_gap_eV": 4.14, "r2scan_rvv10_gap_without_spin_orbit_coupling_eV": 2.99, "spin_orbit_coupling_included": false, "bare_ionisation_energy_eV": 7.4, "bare_electron_affinity_eV": 3.26}, "film": {"formula": "MgV2O6", "space_group": "C2/m", "lattice_lengths_A": [9.242, 3.469, 6.634], "face": "(001)", "cells_in_the_ending": 1, "outer_planes_before_relaxing": "O, V at 0.5 Å, O at 0.9 Å, O at 2.0 Å", "on_the_relaxed_bare_face": "each element's outermost atom lies at a depth of 0.0 Å for O, 0.7 Å for V and 2.9 Å for Mg", "note": "The lattice lengths are the unstrained crystal's, and the bare levels the strained film's.", "hse06_gap_eV": 3.98, "r2scan_rvv10_gap_without_spin_orbit_coupling_eV": 2.85, "spin_orbit_coupling_included": false, "bare_ionisation_energy_eV": 8.06, "bare_electron_affinity_eV": 4.08}, "fit": "4 cells of MgV₂O₆(001) on 2 of ScVO₄(101), with [010] along [010], in 61.8 Å² and 204 atoms; the film is strained by −1.2% and −2.4% in the plane and +3.1% along its normal", "values": {"valence_offset_eV": -0.03, "conduction_offset_eV": -0.19, "work_of_separation_J_per_m2": 0.77, "shortest_distance_across_A": 2.09, "interface_dipole_eV": 0.63, "alignment": "between types I and II, as the two valence edges are nearly level"}, "standard_errors": {}, "definitions": {"valence_offset_eV": "The film's valence edge less the substrate's.", "conduction_offset_eV": "The film's conduction edge less the substrate's.", "work_of_separation_J_per_m2": "The energy to part the interface into two relaxed slabs, with the film still strained.", "shortest_distance_across_A": "The shortest distance between an atom of the substrate and one of the film.", "interface_dipole_eV": "How far joining raises the film's levels against the substrate's, from where a common vacuum level puts them."}, "search": ["the learned potential PET-MAD, with D3's dispersion, relaxed 32 placings, and has a work of separation of 0.78 J/m² for this one", "ScVO₄ ends, before relaxing and in one cell of its face, in Sc, O₃ at 0.4 Å, VO at 1.1 Å, VO at 2.3 Å", "MgV₂O₆ ends, before relaxing and in one cell of its face, in O, V at 0.5 Å, O at 0.9 Å, O at 2.0 Å"], "other_endings": [], "bonding": "shortest distance across 2.09 Å (O–Sc, the film's atom first); contacts within 1.17 times their covalent radii and 0.7 Å of both atoms' shortest: O–Sc 3.2 per nm² at 2.09 Å, V–O 3.2 per nm² at 2.15–2.16 Å", "structure": {"cell_A": [[-4.038, 5.44, 0.0], [-7.33, -5.44, 0.0], [0.0, 0.0, 50.4]], "symbols": "Sc O O O O V V O O O O Sc Sc O O O O V V O O O O Sc Sc O O O O V V O O O O Sc Sc O O O O V V O O O O Sc Sc O O O O V V O O O O Sc Sc O O O O V V O O O O Sc Sc O O O O V V O O O O Sc Sc O O O O V V O O O O Sc O V O O Mg O O V O O V O O Mg O O V O O V O O Mg O O V O O V O O Mg O O V O O V O O Mg O O V O O V O O Mg O O V O O V O O Mg O O V O O V O O Mg O O V O O V O O Mg O O V O O V O O Mg O O V O O V O O Mg O O V O O V O O Mg O O V O", "substrate_atoms": 96, "positions_from_the_learned_potential_A": [[-4.38, 0.97, 7.03], [-7.45, -3.02, 6.78], [-9.1, -0.81, 6.78], [-6.09, -0.3, 7.29], [-2.81, 2.13, 7.48], [-8.76, -2.28, 7.55], [-5.99, -0.23, 8.94], [-4.59, 0.82, 9.03], [-8.62, -2.18, 9.28], [-1.7, 0.38, 9.69], [-4.17, 3.7, 9.69], [-3.08, 1.94, 10.01], [-7.65, -1.46, 11.11], [-3.41, 0.04, 11.48], [-4.98, 2.16, 11.48], [-2.13, 2.64, 11.71], [-6.15, -0.35, 12.2], [-4.78, 0.67, 12.26], [-9.27, -2.66, 13.4], [-7.9, -1.65, 13.46], [-4.59, 0.81, 13.95], [-3.31, 3.39, 14.21], [-1.75, 1.29, 14.21], [-6.43, -0.55, 14.53], [-3.59, 1.56, 15.67], [-6.71, -2.39, 15.99], [-8.27, -0.29, 15.99], [-5.43, 0.19, 16.25], [-2.11, 2.65, 16.74], [-8.08, -1.78, 16.8], [-5.23, 0.33, 17.94], [-3.87, 1.35, 18.0], [-7.89, -1.69, 18.51], [-0.94, 0.9, 18.78], [-3.32, 4.28, 18.63], [-2.38, 2.44, 19.08], [-6.87, -1.0, 20.21], [-2.71, 0.65, 20.58], [-4.25, 2.79, 20.39], [-8.77, -2.3, 20.94], [-5.56, 0.38, 21.12], [-4.13, 1.34, 21.25], [-8.42, -2.27, 22.61], [-7.13, -1.13, 22.56], [-4.17, 1.61, 22.89], [-9.71, -1.73, 23.68], [-7.9, -3.75, 23.17], [-5.83, 0.3, 23.23], [-6.03, -4.47, 7.03], [-5.8, 2.42, 6.78], [-3.41, -0.81, 6.78], [-0.41, -0.3, 7.29], [-8.5, 2.13, 7.48], [-3.08, -2.28, 7.55], [-0.31, -0.23, 8.94], [-6.23, -4.62, 9.03], [-2.94, -2.18, 9.28], [-7.39, 0.38, 9.69], [-5.81, -1.74, 9.69], [-4.72, -3.5, 10.01], [-1.97, -1.46, 11.11], [-9.1, 0.04, 11.48], [-6.63, -3.28, 11.48], [-3.78, -2.8, 11.71], [-0.47, -0.35, 12.2], [-6.43, -4.77, 12.26], [-3.59, -2.66, 13.4], [-2.22, -1.65, 13.46], [-6.24, -4.63, 13.95], [-4.96, -2.05, 14.21], [-7.43, 1.29, 14.21], [-0.75, -0.55, 14.53], [-5.23, -3.88, 15.67], [-5.06, 3.05, 15.99], [-2.58, -0.29, 15.99], [-7.07, -5.25, 16.25], [-3.76, -2.79, 16.74], [-2.39, -1.78, 16.8], [-6.88, -5.11, 17.94], [-5.51, -4.09, 18.0], [-2.26, -1.62, 18.51], [-6.59, 1.02, 18.63], [-5.1, -1.16, 18.78], [-4.04, -2.98, 19.08], [-1.3, -0.84, 20.21], [-8.28, 0.57, 20.39], [-5.84, -2.78, 20.58], [-3.09, -2.29, 20.94], [-10.97, 0.01, 21.12], [-9.63, 1.1, 21.25], [-2.96, -1.96, 22.61], [-1.5, -1.06, 22.56], [-9.39, 0.98, 22.89], [-4.23, -1.04, 23.17], [-6.86, 2.09, 23.68], [-11.12, -0.23, 23.23], [-5.07, 1.52, 43.62], [-4.25, 0.01, 42.93], [-5.5, -0.91, 42.46], [-3.53, 0.55, 41.52], [-6.35, -1.54, 40.74], [-6.46, 0.49, 40.01], [-4.5, 1.94, 38.98], [-5.79, 0.99, 38.57], [-4.94, -0.49, 37.94], [-7.14, -0.03, 37.24], [-6.3, -1.52, 36.62], [-4.96, 1.66, 36.21], [-5.65, -1.06, 35.14], [-5.76, 1.0, 34.46], [-3.87, 0.34, 33.76], [-6.57, 0.34, 32.71], [-7.89, -0.57, 32.29], [-4.4, 2.02, 31.67], [-4.57, -0.23, 30.97], [-5.74, 1.01, 30.33], [-7.03, 0.08, 29.91], [-5.06, 1.54, 28.89], [-5.22, 3.54, 28.14], [-5.94, -1.28, 27.59], [-3.9, 0.09, 26.53], [-5.17, -0.85, 26.17], [-6.3, 0.21, 25.25], [-7.72, -2.56, 43.62], [-6.91, -4.07, 42.93], [-0.82, 0.45, 42.46], [-6.18, -3.53, 41.52], [-1.68, -0.18, 40.74], [-1.79, 1.85, 40.01], [-7.16, -2.14, 38.98], [-8.45, -3.09, 38.57], [-7.6, -4.57, 37.94], [-2.46, 1.33, 37.24], [-1.62, -0.16, 36.62], [-7.62, -2.42, 36.21], [-0.97, 0.3, 35.14], [-8.42, -3.08, 34.46], [-6.53, -3.74, 33.76], [-1.9, 1.7, 32.71], [-3.22, 0.79, 32.29], [-7.05, -2.06, 31.67], [-7.23, -4.31, 30.97], [-8.41, -3.08, 30.36], [-2.39, 1.43, 29.96], [-7.77, -2.58, 28.91], [-7.84, -0.58, 28.14], [-1.29, 0.12, 27.59], [-6.71, -3.77, 26.53], [-0.67, 0.74, 26.17], [-1.91, 1.77, 25.47], [-3.05, -1.2, 43.62], [-6.27, 2.73, 42.93], [-7.52, 1.81, 42.46], [-5.55, 3.27, 41.52], [-8.37, 1.18, 40.74], [-4.44, -2.23, 40.01], [-2.48, -0.78, 38.98], [-3.77, -1.73, 38.57], [-6.96, 2.23, 37.94], [-5.12, -2.75, 37.24], [-8.32, 1.2, 36.62], [-2.94, -1.06, 36.21], [-7.67, 1.66, 35.14], [-3.75, -1.72, 34.46], [-5.89, 3.06, 33.76], [-4.56, -2.38, 32.71], [-5.87, -3.29, 32.29], [-2.38, -0.7, 31.67], [-6.59, 2.49, 30.97], [-3.73, -1.72, 30.36], [-5.01, -2.7, 29.96], [-3.07, -1.26, 28.91], [-3.18, 0.88, 28.2], [-7.9, 1.27, 27.18], [-6.05, 2.89, 26.35], [-7.22, 1.94, 25.79], [-4.55, -2.34, 25.47], [-9.74, 0.16, 43.62], [-8.93, -1.35, 42.93], [-2.84, 3.17, 42.46], [-8.2, -0.81, 41.52], [-3.7, 2.54, 40.74], [-3.8, 4.57, 40.01], [-9.18, 0.58, 38.98], [-10.46, -0.37, 38.57], [-9.62, -1.85, 37.94], [-4.48, 4.05, 37.24], [-3.64, 2.56, 36.62], [-9.64, 0.3, 36.21], [-2.99, 3.02, 35.14], [-10.44, -0.36, 34.46], [-8.54, -1.02, 33.76], [-3.92, 4.42, 32.71], [-5.23, 3.51, 32.29], [-9.07, 0.66, 31.67], [-9.25, -1.59, 30.97], [-10.41, -0.35, 30.33], [-4.35, 4.13, 29.91], [-9.71, 0.14, 28.89], [-5.77, -3.29, 28.2], [-3.46, 2.95, 27.18], [-8.71, -1.19, 26.36], [-2.63, 3.4, 25.79], [-4.02, 4.79, 25.25]], "relaxed_positions_A": [[-4.38, 0.97, 7.03], [-7.45, -3.02, 6.78], [-9.1, -0.81, 6.78], [-6.09, -0.3, 7.29], [-2.81, 2.13, 7.48], [-8.76, -2.28, 7.55], [-5.99, -0.23, 8.94], [-4.59, 0.82, 9.03], [-8.62, -2.18, 9.28], [-1.7, 0.38, 9.69], [-4.17, 3.7, 9.69], [-3.08, 1.94, 10.01], [-7.65, -1.46, 11.11], [-3.41, 0.04, 11.48], [-4.98, 2.16, 11.48], [-2.13, 2.64, 11.71], [-6.15, -0.35, 12.2], [-4.78, 0.67, 12.26], [-9.27, -2.66, 13.4], [-7.9, -1.65, 13.46], [-4.59, 0.81, 13.95], [-3.31, 3.39, 14.21], [-1.75, 1.29, 14.21], [-6.43, -0.55, 14.53], [-3.59, 1.56, 15.67], [-6.71, -2.39, 15.99], [-8.27, -0.29, 15.99], [-5.43, 0.19, 16.25], [-2.11, 2.65, 16.74], [-8.08, -1.78, 16.8], [-5.23, 0.33, 17.94], [-3.87, 1.35, 18.0], [-7.89, -1.7, 18.51], [-0.94, 0.9, 18.78], [-3.33, 4.27, 18.63], [-2.38, 2.44, 19.08], [-6.87, -1.0, 20.19], [-2.71, 0.65, 20.58], [-4.25, 2.79, 20.39], [-8.78, -2.31, 20.93], [-5.56, 0.37, 21.11], [-4.13, 1.34, 21.25], [-8.42, -2.28, 22.61], [-7.13, -1.14, 22.56], [-4.19, 1.61, 22.9], [-9.72, -1.75, 23.67], [-7.9, -3.76, 23.17], [-5.85, 0.31, 23.21], [-6.03, -4.47, 7.03], [-5.8, 2.42, 6.78], [-3.41, -0.81, 6.78], [-0.41, -0.3, 7.29], [-8.5, 2.13, 7.48], [-3.08, -2.28, 7.55], [-0.31, -0.23, 8.94], [-6.23, -4.62, 9.03], [-2.94, -2.18, 9.28], [-7.39, 0.38, 9.69], [-5.81, -1.74, 9.69], [-4.72, -3.5, 10.01], [-1.97, -1.46, 11.11], [-9.1, 0.04, 11.48], [-6.63, -3.28, 11.48], [-3.78, -2.8, 11.71], [-0.47, -0.35, 12.2], [-6.43, -4.77, 12.26], [-3.59, -2.66, 13.4], [-2.22, -1.65, 13.46], [-6.24, -4.63, 13.95], [-4.96, -2.05, 14.21], [-7.43, 1.29, 14.21], [-0.75, -0.55, 14.53], [-5.23, -3.88, 15.67], [-5.06, 3.05, 15.99], [-2.58, -0.29, 15.99], [-7.07, -5.25, 16.25], [-3.76, -2.79, 16.74], [-2.39, -1.78, 16.8], [-6.88, -5.11, 17.94], [-5.51, -4.09, 18.0], [-2.26, -1.62, 18.51], [-6.6, 1.02, 18.63], [-5.1, -1.16, 18.78], [-4.04, -2.98, 19.08], [-1.3, -0.85, 20.19], [-8.28, 0.56, 20.39], [-5.85, -2.79, 20.58], [-3.11, -2.29, 20.93], [-10.97, 0.01, 21.11], [-9.64, 1.1, 21.25], [-2.98, -1.95, 22.61], [-1.51, -1.06, 22.56], [-9.39, 0.97, 22.9], [-4.24, -1.04, 23.17], [-6.88, 2.09, 23.67], [-11.12, -0.25, 23.21], [-5.06, 1.52, 43.61], [-4.25, 0.02, 42.93], [-5.49, -0.91, 42.45], [-3.53, 0.55, 41.51], [-6.35, -1.54, 40.74], [-6.46, 0.49, 40.0], [-4.5, 1.94, 38.98], [-5.79, 0.99, 38.56], [-4.94, -0.49, 37.93], [-7.13, -0.02, 37.23], [-6.29, -1.51, 36.61], [-4.96, 1.66, 36.2], [-5.64, -1.06, 35.14], [-5.76, 1.0, 34.45], [-3.87, 0.34, 33.76], [-6.57, 0.34, 32.7], [-7.89, -0.57, 32.28], [-4.39, 2.02, 31.66], [-4.57, -0.23, 30.96], [-5.74, 1.01, 30.32], [-7.03, 0.07, 29.9], [-5.06, 1.54, 28.88], [-5.22, 3.55, 28.13], [-5.91, -1.27, 27.59], [-3.87, 0.1, 26.52], [-5.15, -0.85, 26.16], [-6.28, 0.21, 25.25], [-7.72, -2.56, 43.61], [-6.9, -4.06, 42.93], [-0.82, 0.45, 42.45], [-6.18, -3.53, 41.51], [-1.67, -0.18, 40.74], [-1.78, 1.85, 40.0], [-7.15, -2.14, 38.98], [-8.44, -3.09, 38.56], [-7.6, -4.57, 37.93], [-2.46, 1.34, 37.23], [-1.62, -0.15, 36.61], [-7.61, -2.42, 36.2], [-0.97, 0.3, 35.14], [-8.42, -3.08, 34.45], [-6.52, -3.74, 33.76], [-1.9, 1.7, 32.7], [-3.21, 0.79, 32.28], [-7.05, -2.06, 31.66], [-7.22, -4.31, 30.96], [-8.41, -3.08, 30.34], [-2.39, 1.43, 29.95], [-7.77, -2.58, 28.89], [-7.83, -0.58, 28.13], [-1.28, 0.14, 27.59], [-6.71, -3.74, 26.52], [-0.66, 0.76, 26.16], [-1.91, 1.78, 25.46], [-3.04, -1.2, 43.61], [-6.27, 2.74, 42.93], [-7.51, 1.81, 42.45], [-5.54, 3.27, 41.51], [-8.37, 1.18, 40.74], [-4.44, -2.23, 40.0], [-2.48, -0.78, 38.98], [-3.77, -1.73, 38.56], [-6.96, 2.23, 37.93], [-5.12, -2.75, 37.23], [-8.31, 1.21, 36.61], [-2.94, -1.06, 36.2], [-7.66, 1.66, 35.14], [-3.74, -1.72, 34.45], [-5.88, 3.06, 33.76], [-4.55, -2.38, 32.7], [-5.87, -3.29, 32.28], [-2.37, -0.7, 31.66], [-6.59, 2.49, 30.96], [-3.73, -1.72, 30.34], [-5.01, -2.7, 29.95], [-3.07, -1.25, 28.89], [-3.17, 0.88, 28.19], [-7.89, 1.28, 27.19], [-6.04, 2.89, 26.34], [-7.22, 1.93, 25.79], [-4.53, -2.34, 25.46], [-9.74, 0.16, 43.61], [-8.92, -1.34, 42.93], [-2.84, 3.17, 42.45], [-8.2, -0.81, 41.51], [-3.69, 2.54, 40.74], [-3.8, 4.57, 40.0], [-9.17, 0.58, 38.98], [-10.46, -0.37, 38.56], [-9.61, -1.85, 37.93], [-4.48, 4.06, 37.23], [-3.64, 2.57, 36.61], [-9.63, 0.3, 36.2], [-2.99, 3.02, 35.14], [-10.43, -0.36, 34.45], [-8.54, -1.02, 33.76], [-3.91, 4.42, 32.7], [-5.23, 3.51, 32.28], [-9.07, 0.66, 31.66], [-9.24, -1.59, 30.96], [-10.41, -0.35, 30.32], [-4.36, 4.13, 29.9], [-9.71, 0.15, 28.88], [-5.76, -3.29, 28.2], [-3.45, 2.95, 27.19], [-8.71, -1.18, 26.35], [-2.63, 3.41, 25.79], [-4.01, 4.8, 25.25]], "largest_force_eV_per_A": 0.048}, "run_times": ["structure search with the learned potential PET-MAD and D3 (204 atoms): 329 s on 16 vCPUs (Intel Xeon).", "r²SCAN+rVV10 potentials and edges of a bulk crystal in our DFT code, 2 runs (9 to 12 atoms): 6 to 7 s each on 16 vCPUs (AMD EPYC).", "HSE06 band edges of a bulk crystal in our DFT code, 2 runs (9 to 12 atoms): 10 to 11 s each on 16 vCPUs (AMD EPYC, Intel Xeon).", "r²SCAN+rVV10 relaxation of a slab in our DFT code, 3 runs (96 to 204 atoms): 152 to 408 s each on 16 vCPUs (Intel Xeon).", "r²SCAN+rVV10 single point of a slab in our DFT code, 3 runs (96 to 204 atoms): 67 to 317 s each on 16 vCPUs (Intel Xeon)."]}